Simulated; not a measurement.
{"material": "P4/mbm Hf₃Si₂(100) on Fddd Sc₂Se₃(001)", "family": "metals on semiconductors and insulators", "design": {"substrate": "Sc2Se3", "film": "Hf3Si2", "fit": 1}, "method": "One abrupt interface between two stoichiometric slabs in vacuum, at 0 K, with the film strained to the substrate. Indices are on the axes of each space group's standard setting. Each crystal was relaxed beforehand in r²SCAN+rVV10 in VASP. The learned potential PET-MAD ranked its faces and endings, and with D3 chose the arrangement, and but for magnetic metals and some other magnets set the film's thinning and inner displacements and each slab's far face, which DFT holds as they are. r²SCAN+rVV10 in our DFT code (PAW, 480 eV, dipole correction) relaxed up to 6 Å on each side of the interface, and the same atoms of each slab alone, for up to three pairs of endings. The values are those of the pair with the highest work of separation less the cost of its two cuts, which is the potential's less what the bare slabs gain in DFT. Band edges are those of the unstrained bulk crystals in HSE06, plus any spin–orbit shift from r²SCAN in VASP, lined up by the atoms' potentials in each slab's middle, and followed to the interface along any field there.", "check_against_measurements": {"summary": "The barriers were compared with published measurements on 249 pairs, whatever face was measured and with a pair's two barriers related by its measured gap, and were 0.45 eV off for electrons and 0.53 for holes (root mean square), with the largest misses on wide gaps. Their differences between two substrates under one metal beat predicting none, though for electrons only narrowly without the gaps of over 5 eV, but those between two metals on one substrate didn't: they were 0.44 eV off against 0.38, though 70% of those measured at 0.2 eV or more had the right sign. The works were compared with those of 62 pairs, mostly from liquid drops on ceramics or glass and then raised by 28% (the median by which the solid metals' calculated surface energies exceed their liquids' measured surface tensions), and were 0.76 J/m² too high on average, most of all on nitrides, SiC and diamond, and their differences were worse than predicting none (1.04 against 0.54 J/m²). The dipole is unchecked. Where two metals' barriers were calculated to differ by 0.65 eV or more, the measured difference was typically a third of that, so a ranking of metals is the calculation's, and may not hold in real contacts. The 25 electron barriers that were calculated at 0.6 eV or less, with 1.5 eV or more for holes, were 0.5 eV too low on average. About a fifth of the library was added after this comparison: most of its magnets, ordered alloys and semimetals, every crystal of over 24 atoms, and those with Pr, Nd or a noble gas. Eleven electron barriers with those metals, seven of them Cr's, were then 0.77 eV off, or 0.43 without Cr on BN, which was 2.2 eV too low. Three more were stopped unfinished.", "properties": {"electron barrier": {"bar": "missed, with an error in a change of substrate of 0.63 eV, against a bar of 0.40 and 1.31 for predicting no change", "least_change_taken_as_resolved": "0.65 eV"}, "hole barrier": {"bar": "missed, with an error in a change of substrate of 0.80 eV, against a bar of 0.40 and 1.71 for predicting no change", "least_change_taken_as_resolved": "0.8 eV"}}, "failed": {"a barrier's change between two metals on one substrate": "an error of 0.44 eV, against a bar of 0.40 and 0.38 for predicting no change", "work of separation": "an error in a change of 1.04 J/m², against a bar of 0.45 and 0.54 for predicting no change"}}, "known_limit": "Against measurements of liquid metals on crystals with a gap, this method's works of separation did worse than predicting no change. They are those of ideal, clean faces, and can be many times the measured ones, above all on diamond, SiC and nitrides. Our DFT code often warns that a k-mesh, which is shifted off Γ, lacks the crystal's symmetry. For 107 bulk crystals with that warning, the HSE06 gaps were within 0.1 eV of VASP's. Its effect on the slabs is untested.", "warnings": ["Nothing tests how far the two crystals would react in time, or whether this interface could be grown. Other faces, endings or oxygen contents can give very different values."], "caution": "Some of these results are doubtful; see the notes after them.", "substrate": {"formula": "Sc2Se3", "space_group": "Fddd", "lattice_lengths_A": [7.689, 10.84, 23.003], "face": "(001)", "cells_in_the_ending": 1, "outer_planes_before_relaxing": "ScSe₂, Sc₂Se₂ at 1.9 Å", "on_the_relaxed_bare_face": "each element's outermost atom lies at a depth of 0.0 Å for Se and 0.3 Å for Sc", "hse06_gap_eV": 1.25, "r2scan_rvv10_gap_without_spin_orbit_coupling_eV": 0.9, "spin_orbit_coupling_included": true, "bare_ionisation_energy_eV": 5.45, "bare_electron_affinity_eV": 4.21}, "film": {"formula": "Hf3Si2", "space_group": "P4/mbm", "lattice_lengths_A": [6.986, 6.986, 3.644], "face": "(100)", "cells_in_the_ending": 1, "outer_planes_before_relaxing": "Hf, Si at 0.9 Å, Hf at 1.2 Å, Hf at 2.3 Å", "on_the_relaxed_bare_face": "each element's outermost atom lies at a depth of 0.0 Å for Hf and 0.8 Å for Si", "note": "The lattice lengths are the unstrained crystal's, and the bare levels the strained film's.", "bare_work_function_eV": 3.32}, "fit": "5 cells of Hf₃Si₂(100) on 3 of Sc₂Se₃(001), with [010] along [110], in 125.0 Å² and 220 atoms; the film is strained by +3.2% and −4.9% in the plane and +0.3% along its normal", "values": {"electron_barrier_eV": 0.19, "hole_barrier_eV": 1.06, "work_of_separation_J_per_m2": 1.53, "shortest_distance_across_A": 2.57, "interface_dipole_eV": -1.07}, "standard_errors": {"electron_barrier_eV": 0.2, "hole_barrier_eV": 0.2, "interface_dipole_eV": 0.2}, "definitions": {"electron_barrier_eV": "The substrate's conduction edge less the Fermi level.", "hole_barrier_eV": "The Fermi level less the substrate's valence edge.", "work_of_separation_J_per_m2": "The energy to part the interface into two relaxed slabs, with the film still strained.", "shortest_distance_across_A": "The shortest distance between an atom of the substrate and one of the film.", "interface_dipole_eV": "How far joining raises the film's levels against the substrate's, from where a common vacuum level puts them.", "standard_errors": "Rough allowances for tied endings, a field in a slab, charge in r²SCAN's bands or a semimetal's gap on the k-mesh. They aren't statistical, and leave out the method's own error."}, "search": ["the learned potential PET-MAD, with D3's dispersion, relaxed 30 placings of 3 pairs of endings, and has a work of separation of 1.63 J/m² for this one", "Sc₂Se₃ ends, before relaxing and in one cell of its face, in ScSe₂, Sc₂Se₂ at 1.9 Å", "Hf₃Si₂ ends, before relaxing and in one cell of its face, in Hf, Si at 0.9 Å, Hf at 1.2 Å, Hf at 2.3 Å"], "other_endings": ["in the same DFT with Hf₃Si₂ ending in Hf, Si at 0.3 Å, Hf at 1.2 Å, Si at 2.1 Å, which ranks 0.37 J/m² behind: electron barrier 0.20 eV, hole barrier 1.05 eV, dipole −0.55 eV and work of separation 1.35 J/m², with a bare work function of 3.85 eV for Hf₃Si₂ and Hf–Se nearest across (its joined cell's furthest atom, of Sc, moved 0.53 Å; less sure, for charge in r²SCAN's own bands)", "in the same DFT with Hf₃Si₂ ending in Si, Hf at 0.3 Å, Hf at 1.4 Å, Si at 1.8 Å, which ranks 0.60 J/m² behind: electron barrier 0.19 eV, hole barrier 1.06 eV, dipole −0.22 eV and work of separation 0.94 J/m², with a bare work function of 4.17 eV for Hf₃Si₂ and Si–Se nearest across (its joined cell's furthest atom, of Se, moved 0.73 Å; less sure, for charge in r²SCAN's own bands)"], "bonding": "shortest distance across 2.57 Å (Hf–Se, the film's atom first); contacts within 1.17 times their covalent radii and 0.7 Å of both atoms' shortest: Hf–Se 12.0 per nm² at 2.57–3.41 Å, Si–Sc 2.4 per nm² at 2.68–2.95 Å, Hf–Sc 5.6 per nm² at 2.95–3.52 Å", "structure": {"cell_A": [[6.645, 0.0, 0.0], [-0.054, 18.814, 0.0], [0.0, 0.0, 50.4]], "symbols": "Sc Se Se Sc Se Se Sc Se Se Sc Sc Se Se Sc Se Se Sc Se Se Sc Sc Se Se Sc Se Se Sc Se Se Sc Sc Se Se Sc Se Se Sc Se Se Sc Sc Se Se Sc Se Se Sc Se Se Sc Sc Se Se Sc Se Se Sc Se Se Sc Sc Se Se Sc Se Se Sc Se Se Sc Sc Se Se Sc Se Se Sc Se Se Sc Sc Se Se Sc Se Se Sc Se Se Sc Sc Se Se Sc Se Se Sc Se Se Sc Sc Se Se Sc Se Se Sc Se Se Sc Sc Se Se Sc Se Se Sc Se Se Sc Si Hf Hf Si Hf Si Hf Hf Si Hf Si Hf Hf Si Hf Si Hf Hf Si Hf Si Hf Hf Si Hf Si Hf Hf Si Hf Si Hf Hf Si Hf Si Hf Hf Si Hf Si Hf Hf Si Hf Si Hf Hf Si Hf Si Hf Hf Si Hf Si Hf Hf Si Hf Si Hf Hf Si Hf Si Hf Hf Si Hf Si Hf Hf Si Hf Si Hf Hf Si Hf Si Hf Hf Si Hf Si Hf Hf Si Hf Si Hf Hf Si Hf Si Hf Hf Si Hf", "substrate_atoms": 120, "positions_from_the_learned_potential_A": [[4.42, 3.14, 7.69], [6.49, 4.61, 7.32], [2.34, 1.65, 7.32], [1.1, 3.14, 9.18], [5.55, 1.52, 9.33], [3.29, 4.76, 9.33], [5.52, 6.28, 9.19], [2.23, 1.61, 11.14], [6.62, 4.67, 11.14], [4.42, 3.14, 11.23], [1.1, 3.14, 13.09], [3.31, 4.67, 13.11], [5.53, 1.6, 13.11], [6.64, 0.0, 14.97], [-0.0, 4.69, 15.0], [2.2, 1.58, 15.0], [4.42, 3.14, 15.02], [5.57, 1.55, 16.88], [3.28, 4.72, 16.88], [1.1, 3.14, 16.91], [0.0, 0.0, 18.84], [2.18, 1.58, 18.86], [0.02, 4.69, 18.86], [3.32, 0.0, 20.72], [3.3, 4.72, 20.75], [5.54, 1.55, 20.75], [1.1, 3.14, 20.77], [6.63, 4.74, 22.63], [2.21, 1.53, 22.63], [2.2, 6.27, 22.66], [3.33, 0.06, 24.44], [5.52, 1.66, 24.5], [3.39, 4.68, 24.61], [4.53, 3.1, 26.47], [2.16, 1.74, 26.6], [0.05, 4.74, 26.6], [2.31, 6.2, 26.44], [3.62, 4.52, 28.58], [5.4, 1.44, 28.45], [3.37, 18.7, 27.89], [6.62, 9.41, 7.69], [2.05, 10.89, 7.32], [4.54, 7.92, 7.32], [3.29, 9.41, 9.18], [1.1, 7.79, 9.33], [5.48, 11.03, 9.33], [1.07, 12.55, 9.19], [4.42, 7.88, 11.14], [2.17, 10.94, 11.14], [6.62, 9.41, 11.23], [3.3, 9.41, 13.09], [5.51, 10.94, 13.11], [1.08, 7.87, 13.11], [2.2, 6.27, 14.97], [2.19, 10.96, 15.0], [4.4, 7.85, 15.0], [-0.03, 9.41, 15.02], [1.12, 7.82, 16.88], [5.47, 10.99, 16.88], [3.3, 9.41, 16.91], [2.2, 6.27, 18.84], [4.37, 7.85, 18.86], [2.22, 10.96, 18.86], [5.52, 6.27, 20.72], [5.5, 10.99, 20.75], [1.1, 7.82, 20.75], [3.3, 9.41, 20.77], [2.18, 11.01, 22.63], [4.41, 7.8, 22.63], [4.39, 12.54, 22.66], [5.55, 6.25, 24.56], [1.16, 7.76, 24.54], [5.37, 11.08, 24.8], [0.07, 9.26, 26.25], [4.5, 7.84, 26.51], [1.96, 10.99, 26.69], [4.33, 12.81, 26.55], [4.39, 11.44, 28.83], [1.33, 7.88, 28.21], [5.68, 6.42, 28.45], [2.17, 15.68, 7.69], [4.24, 17.16, 7.32], [0.09, 14.2, 7.32], [5.49, 15.68, 9.18], [3.3, 14.06, 9.33], [1.04, 17.3, 9.33], [3.32, 0.01, 9.19], [-0.03, 14.15, 11.14], [4.37, 17.21, 11.14], [2.17, 15.68, 11.23], [5.49, 15.68, 13.09], [1.06, 17.21, 13.11], [3.28, 14.15, 13.11], [4.39, 12.54, 14.97], [4.39, 17.23, 15.0], [6.59, 14.13, 15.0], [2.17, 15.68, 15.02], [3.31, 14.1, 16.88], [1.03, 17.26, 16.88], [5.49, 15.68, 16.91], [4.39, 12.54, 18.84], [6.57, 14.12, 18.86], [4.41, 17.23, 18.86], [1.07, 12.54, 20.72], [1.05, 17.26, 20.75], [3.29, 14.09, 20.75], [5.49, 15.68, 20.77], [4.38, 17.28, 22.63], [-0.04, 14.08, 22.63], [6.64, 0.0, 22.66], [0.98, 12.53, 24.67], [3.17, 14.1, 24.63], [1.08, 17.3, 24.54], [2.12, 15.75, 26.46], [0.07, 13.95, 26.83], [4.45, 17.22, 26.11], [6.6, 0.09, 26.33], [0.96, 17.39, 28.1], [3.86, 15.13, 28.6], [0.37, 11.87, 28.81], [5.22, 17.29, 43.08], [0.43, 0.36, 42.68], [3.87, 0.35, 41.72], [1.81, 17.29, 41.42], [5.94, 17.29, 40.47], [3.43, 17.29, 39.65], [1.5, 0.36, 39.32], [4.8, 0.35, 38.22], [0.11, 17.29, 37.9], [2.62, 17.28, 37.02], [5.13, 17.28, 36.14], [0.52, 0.35, 35.82], [3.83, 0.36, 34.7], [1.81, 17.29, 34.4], [5.92, 17.3, 33.59], [3.46, 17.27, 32.63], [1.5, 0.33, 32.27], [4.76, 0.33, 31.1], [0.01, 17.27, 31.04], [2.51, 16.95, 30.1], [5.26, 2.24, 43.08], [0.42, 4.12, 42.68], [3.86, 4.12, 41.72], [1.85, 2.24, 41.42], [5.99, 2.24, 40.47], [3.47, 2.24, 39.65], [1.49, 4.12, 39.32], [4.79, 4.12, 38.22], [0.15, 2.24, 37.9], [2.66, 2.23, 37.02], [5.17, 2.23, 36.14], [0.51, 4.11, 35.82], [3.83, 4.1, 34.7], [1.84, 2.23, 34.36], [5.96, 2.21, 33.49], [3.47, 2.23, 32.53], [1.48, 4.13, 32.31], [4.77, 4.17, 31.23], [0.17, 2.25, 30.93], [2.61, 2.29, 29.88], [5.25, 6.0, 43.08], [0.41, 7.88, 42.68], [3.85, 7.88, 41.72], [1.84, 6.0, 41.42], [5.97, 6.0, 40.47], [3.46, 6.0, 39.65], [1.48, 7.88, 39.32], [4.78, 7.88, 38.22], [0.14, 6.0, 37.9], [2.65, 6.0, 37.02], [5.16, 5.99, 36.14], [0.5, 7.87, 35.82], [3.82, 7.87, 34.74], [1.83, 5.99, 34.41], [5.95, 5.97, 33.56], [3.45, 6.0, 32.64], [1.46, 7.91, 32.4], [4.79, 7.9, 31.38], [0.05, 6.02, 30.97], [2.5, 6.34, 30.06], [5.24, 9.76, 43.08], [0.39, 11.65, 42.68], [3.84, 11.64, 41.72], [1.83, 9.76, 41.42], [5.96, 9.76, 40.47], [3.45, 9.76, 39.65], [1.47, 11.65, 39.32], [4.77, 11.64, 38.22], [0.13, 9.77, 37.9], [2.64, 9.76, 37.02], [5.15, 9.76, 36.14], [0.49, 11.64, 35.82], [3.83, 11.64, 34.75], [1.84, 9.77, 34.43], [5.98, 9.75, 33.55], [3.45, 9.77, 32.65], [1.49, 11.62, 32.34], [4.88, 11.63, 31.45], [0.14, 9.76, 30.89], [2.65, 9.65, 29.92], [5.23, 13.52, 43.08], [0.38, 15.41, 42.68], [3.83, 15.41, 41.72], [1.82, 13.53, 41.42], [5.95, 13.52, 40.47], [3.44, 13.52, 39.65], [1.46, 15.41, 39.32], [4.76, 15.41, 38.22], [0.12, 13.53, 37.9], [2.63, 13.52, 37.02], [5.14, 13.52, 36.14], [0.48, 15.4, 35.82], [3.8, 15.4, 34.74], [1.84, 13.51, 34.42], [5.98, 13.53, 33.56], [3.47, 13.5, 32.67], [1.45, 15.39, 32.37], [4.83, 15.34, 31.33], [0.17, 13.52, 30.92], [2.72, 13.34, 30.08]], "relaxed_positions_A": [[4.42, 3.14, 7.69], [6.49, 4.61, 7.32], [2.34, 1.65, 7.32], [1.1, 3.14, 9.18], [5.55, 1.52, 9.33], [3.29, 4.76, 9.33], [5.52, 6.28, 9.19], [2.23, 1.61, 11.14], [6.62, 4.67, 11.14], [4.42, 3.14, 11.23], [1.1, 3.14, 13.09], [3.31, 4.67, 13.11], [5.53, 1.6, 13.11], [6.64, 0.0, 14.97], [-0.0, 4.69, 15.0], [2.2, 1.58, 15.0], [4.42, 3.14, 15.02], [5.57, 1.55, 16.88], [3.28, 4.72, 16.88], [1.1, 3.14, 16.91], [0.0, 0.0, 18.84], [2.18, 1.58, 18.86], [0.02, 4.69, 18.86], [3.32, 0.0, 20.72], [3.3, 4.72, 20.75], [5.54, 1.55, 20.75], [1.1, 3.14, 20.77], [6.63, 4.74, 22.63], [2.21, 1.53, 22.63], [2.2, 6.27, 22.66], [3.33, 0.05, 24.44], [5.53, 1.65, 24.49], [3.39, 4.68, 24.6], [4.54, 3.09, 26.46], [2.18, 1.71, 26.58], [0.04, 4.73, 26.59], [2.29, 6.21, 26.43], [3.6, 4.52, 28.57], [5.37, 1.44, 28.47], [3.38, 18.67, 27.9], [6.62, 9.41, 7.69], [2.05, 10.89, 7.32], [4.54, 7.92, 7.32], [3.29, 9.41, 9.18], [1.1, 7.79, 9.33], [5.48, 11.03, 9.33], [1.07, 12.55, 9.19], [4.42, 7.88, 11.14], [2.17, 10.94, 11.14], [6.62, 9.41, 11.23], [3.3, 9.41, 13.09], [5.51, 10.94, 13.11], [1.08, 7.87, 13.11], [2.2, 6.27, 14.97], [2.19, 10.96, 15.0], [4.4, 7.85, 15.0], [-0.03, 9.41, 15.02], [1.12, 7.82, 16.88], [5.47, 10.99, 16.88], [3.3, 9.41, 16.91], [2.2, 6.27, 18.84], [4.37, 7.85, 18.86], [2.22, 10.96, 18.86], [5.52, 6.27, 20.72], [5.5, 10.99, 20.75], [1.1, 7.82, 20.75], [3.3, 9.41, 20.77], [2.18, 11.01, 22.63], [4.41, 7.8, 22.63], [4.39, 12.54, 22.66], [5.56, 6.24, 24.57], [1.15, 7.78, 24.55], [5.37, 11.07, 24.78], [0.05, 9.27, 26.28], [4.51, 7.83, 26.53], [1.96, 11.02, 26.7], [4.34, 12.78, 26.57], [4.4, 11.35, 28.82], [1.31, 7.88, 28.21], [5.66, 6.39, 28.47], [2.17, 15.68, 7.69], [4.24, 17.16, 7.32], [0.09, 14.2, 7.32], [5.49, 15.68, 9.18], [3.3, 14.06, 9.33], [1.04, 17.3, 9.33], [3.32, 0.01, 9.19], [-0.03, 14.15, 11.14], [4.37, 17.21, 11.14], [2.17, 15.68, 11.23], [5.49, 15.68, 13.09], [1.06, 17.21, 13.11], [3.28, 14.15, 13.11], [4.39, 12.54, 14.97], [4.39, 17.23, 15.0], [6.59, 14.13, 15.0], [2.17, 15.68, 15.02], [3.31, 14.1, 16.88], [1.03, 17.26, 16.88], [5.49, 15.68, 16.91], [4.39, 12.54, 18.84], [6.57, 14.12, 18.86], [4.41, 17.23, 18.86], [1.07, 12.54, 20.72], [1.05, 17.26, 20.75], [3.29, 14.09, 20.75], [5.49, 15.68, 20.77], [4.38, 17.28, 22.63], [-0.04, 14.08, 22.63], [6.64, 0.0, 22.66], [0.99, 12.53, 24.67], [3.18, 14.08, 24.63], [1.08, 17.29, 24.51], [2.14, 15.75, 26.44], [0.06, 13.95, 26.82], [4.46, 17.21, 26.11], [6.63, 0.09, 26.32], [0.98, 17.38, 28.09], [3.81, 15.08, 28.57], [0.36, 11.87, 28.82], [5.22, 17.29, 43.12], [0.43, 0.36, 42.72], [3.87, 0.36, 41.77], [1.81, 17.3, 41.46], [5.94, 17.29, 40.52], [3.43, 17.29, 39.69], [1.5, 0.36, 39.36], [4.8, 0.36, 38.26], [0.11, 17.3, 37.94], [2.62, 17.29, 37.06], [5.13, 17.29, 36.18], [0.52, 0.36, 35.86], [3.84, 0.36, 34.73], [1.82, 17.29, 34.43], [5.93, 17.3, 33.62], [3.46, 17.27, 32.64], [1.5, 0.33, 32.33], [4.8, 0.34, 31.11], [0.02, 17.28, 31.05], [2.5, 16.94, 30.12], [5.26, 2.24, 43.12], [0.42, 4.13, 42.72], [3.86, 4.12, 41.77], [1.85, 2.24, 41.46], [5.98, 2.24, 40.52], [3.47, 2.24, 39.69], [1.49, 4.13, 39.36], [4.79, 4.12, 38.26], [0.15, 2.25, 37.94], [2.66, 2.24, 37.06], [5.17, 2.24, 36.18], [0.51, 4.12, 35.86], [3.82, 4.11, 34.71], [1.85, 2.23, 34.4], [5.97, 2.22, 33.53], [3.47, 2.23, 32.55], [1.46, 4.13, 32.34], [4.81, 4.16, 31.23], [0.2, 2.23, 30.99], [2.64, 2.3, 29.91], [5.25, 6.01, 43.12], [0.4, 7.89, 42.72], [3.85, 7.89, 41.77], [1.84, 6.01, 41.46], [5.97, 6.01, 40.52], [3.46, 6.01, 39.69], [1.48, 7.89, 39.36], [4.78, 7.89, 38.26], [0.14, 6.01, 37.94], [2.65, 6.0, 37.06], [5.16, 6.0, 36.18], [0.5, 7.88, 35.86], [3.83, 7.88, 34.75], [1.84, 6.0, 34.43], [5.95, 5.97, 33.58], [3.45, 6.01, 32.63], [1.45, 7.93, 32.41], [4.82, 7.92, 31.36], [0.07, 6.03, 31.0], [2.51, 6.35, 30.05], [5.24, 9.77, 43.12], [0.39, 11.65, 42.72], [3.84, 11.65, 41.77], [1.83, 9.77, 41.46], [5.96, 9.77, 40.52], [3.45, 9.77, 39.69], [1.47, 11.65, 39.36], [4.77, 11.65, 38.26], [0.13, 9.77, 37.94], [2.64, 9.77, 37.06], [5.15, 9.76, 36.18], [0.49, 11.64, 35.86], [3.83, 11.65, 34.76], [1.84, 9.78, 34.45], [5.97, 9.77, 33.58], [3.44, 9.78, 32.64], [1.48, 11.65, 32.37], [4.89, 11.66, 31.44], [0.15, 9.8, 30.92], [2.63, 9.66, 29.95], [5.23, 13.53, 43.12], [0.38, 15.41, 42.72], [3.83, 15.41, 41.77], [1.82, 13.53, 41.46], [5.95, 13.53, 40.52], [3.44, 13.53, 39.69], [1.46, 15.41, 39.36], [4.76, 15.41, 38.26], [0.12, 13.54, 37.94], [2.63, 13.53, 37.06], [5.14, 13.53, 36.18], [0.48, 15.41, 35.86], [3.8, 15.41, 34.76], [1.84, 13.51, 34.45], [5.97, 13.56, 33.6], [3.47, 13.53, 32.67], [1.44, 15.4, 32.4], [4.87, 15.35, 31.27], [0.19, 13.51, 30.95], [2.75, 13.28, 30.08]], "largest_force_eV_per_A": 0.018}, "notes_on_the_results": {"warnings": ["The Fermi level has reached r²SCAN's own conduction band, whose carriers hold it back, so the barriers are less sure. The edges are read just behind the relaxed atoms.", "The joined cell has rearranged, moving an atom of Se in Sc₂Se₃ by 1.3 Å, and another search could end elsewhere."]}, "run_times": ["structure search with the learned potential PET-MAD and D3 (220 atoms): 320 s on 16 vCPUs (Intel Xeon).", "r²SCAN+rVV10 potentials and edges of a bulk crystal in our DFT code (20 atoms): 9 s on 16 vCPUs (AMD EPYC).", "HSE06 band edges of a bulk crystal in our DFT code (20 atoms): 35 s on 60 vCPUs (AMD EPYC).", "r²SCAN+rVV10 relaxation of a slab in our DFT code, 3 runs (220 atoms): 1,014 to 1,378 s each on 60 vCPUs (AMD EPYC, Intel Xeon).", "r²SCAN+rVV10 single point of a slab in our DFT code, 3 runs (220 atoms): 420 to 899 s each on 60 vCPUs (AMD EPYC, Intel Xeon).", "r²SCAN+rVV10 relaxation of a slab in our DFT code, 4 runs (100 to 120 atoms): 289 to 531 s each on 16 vCPUs (AMD EPYC).", "r²SCAN+rVV10 single point of a slab in our DFT code, 4 runs (100 to 120 atoms): 167 to 315 s each on 16 vCPUs (AMD EPYC)."]}